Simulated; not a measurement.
{"formula": "LiRh3Si2", "space_group": "P-3m1", "property": "plasma frequency and Fermi velocity", "method": {"name": "r²SCAN", "program": "The DFT code and BoltzTraP2 26.3.1", "known_error": "In our tests on 28 metals, its plasma frequencies missed the measured ones by 13% in the median and were mostly too high, most of all in the magnets Fe and FeSn, at 1.7 and 2.6 times the measured."}, "notes": ["BoltzTraP2 interpolated the bands from 336 irreducible k-points. The sums over the Fermi surface are at 300 K, without spin–orbit coupling. The plasma frequency is Drude's, unscreened. All electrons are taken to have one mean free path λ, which isn't calculated. Correlations that make electrons heavier are left out."], "values": {"plasma_frequency_eV": 4.85, "rms_fermi_velocity_1e5_m_per_s": 6.75, "resistivity_times_mean_free_path_1e-16_ohm_m2": 16.5, "lowest_plasma_frequency_eV": 4.8, "highest_plasma_frequency_eV": 4.94, "resistivity_times_mean_free_path_along_best_axis_1e-16_ohm_m2": 16.2, "resistivity_times_mean_free_path_along_worst_axis_1e-16_ohm_m2": 16.6}, "structure": {"cell": {"a": 4.08, "c": 5.065}, "sites": [["Li", "1a", 0, 0, 0], ["Rh", "1b", 0, 0, 0.5], ["Rh", "2d", "1/3", "2/3", 0.1831], ["Si", "2d", "1/3", "2/3", 0.6933]], "relaxed_in": "r²SCAN", "starting_structure": "a guess, made by putting other elements into another crystal's structure, and relaxing or resizing it with learned potentials"}, "ground_state": {"method": "r²SCAN", "program": "dft", "energy_above_hull_meV_per_atom": 0, "magnetic_order": "none"}, "notes_on_the_results": {"notes": ["The plasma frequency is 4.80 eV in the ab plane and 4.94 along c, with a root mean square of 4.85. On their own k-mesh, these sums have 0.24 states per eV and atom at the Fermi level.", "The resistivity times λ is 16.6 × 10⁻¹⁶ Ω m² in the ab plane and 16.2 along c, with a harmonic mean of 16.5."]}, "run_times": {"this_property": ["r²SCAN single point with band energies, 3 runs (6 atoms, 800 k-points): from 6 s (bands at 101 k-points) to 8 s (bands at 320 k-points) on 4 vCPUs (AMD EPYC), summing to 21 s.", "BoltzTraP2, band interpolation and Boltzmann transport, 2 runs (6 atoms): 7 s (5 bands, 101 irreducible k-points) and 8 s (6 bands, 336 irreducible k-points) on 4 vCPUs (AMD EPYC).", "Together these used 2.4 vCPU-minutes."]}}